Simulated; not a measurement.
{"property": "segregation of a dopant, solute or vacancy to a planar fault", "host": "Nb", "host_structure": "bcc", "fault": "top of the slip by 1/2[1 -1 1] on (1 1 0)", "guest": "Mo on a site of Nb", "series": ["Guests on sites of Nb at the top of the slip by 1/2[1 -1 1] on (1 1 0) in bcc Nb"], "definition": "A segregation energy is that of the cell with the guest at a site, less that with it at the reference, 10.6 Å from the fault's middle. A negative one means that the fault binds the guest. The crystal has slipped by 0.50 of the vector, where its energy is highest, so a negative one lowers the barrier to slip.", "method": "r²SCAN, with plane waves and PAW, in a fixed periodic cell of 108 sites, in which the faults lie 21 Å apart and the guest 9.3 Å from its images. The learned potential PET-MAD, which knows no charge, relaxed 15 starts, with the guest or its neighbours pushed off each site. r²SCAN relaxed every atom, from each ideal site, keeping each start's symmetry, with each atomic plane's centre held sideways. The plane waves faded out smoothly about a cutoff of 450 eV, with Gaussian smearing of 0.2 eV, and energies are taken to zero width. It was relaxed on 4×3×1 k-points, and its energy is on 7×6×2 (generalised). The DFT code's search for lower electronic states ran on each final structure, on the coarser mesh, and included magnetic ones. PBEsol and RPBE repeated the main sites as single points on r²SCAN's structures, at 300 and 300 eV. The structures were scaled by 0.991 for PBEsol and 1.008 for RPBE, which brings the pure host to that functional's own volume. There is no spin–orbit coupling, and no vibration or temperature. Neighbours are listed out to 3.49 Å, or to 1.22 times the nearest one's distance if that is more.", "known_errors": "These segregation energies haven't been checked against measurements. Wider or longer cells, or denser k-meshes, moved the energies of ten substitutional solutes in nonmagnetic elemental metals by 0.005 eV (5%) on average, and at most by 0.02. Larger cells weren't tried in compounds. A search with three times the starts and no symmetry changed one of 13 cases drawn at random, none of them an interstitial, by over 0.01 eV. That was Ni in TiN, by 0.06, which can leave its site in several directions. A metal's expansion is an estimate, corrected by the finer mesh's stress and a guessed stiffness, and can differ by 0.05 Å from its relaxed structure's.", "segregation_energy_on_the_site_nearest_the_fault's_middle_eV": {"r2SCAN": 0.211, "PBEsol": 0.208, "RPBE": 0.191}, "agreement": "The methods agree on the sign. They span 0.02, or 10% of their mean size.", "lowest_site_near_the_fault": {"height_ang": -5.91, "segregation_energy_eV": {"r2SCAN": -0.003, "PBEsol": -0.003, "RPBE": -0.003}}, "sites": [{"height_ang": -1.25, "segregation_energy_eV": {"r2SCAN": 0.211, "PBEsol": 0.208, "RPBE": 0.191}, "r2SCAN": {"without_the_guest": {"neighbours_ang": "4 Nb at 2.861, 2 Nb at 2.868, 2 Nb at 2.882, 2 Nb at 3.304, 2 Nb at 3.310", "bader_charge_e": -0.02}, "neighbours_ang": "1 Nb at 2.733, 1 Nb at 2.740, 1 Nb at 2.800, 1 Nb at 2.810, 1 Nb at 2.830, 1 Nb at 2.837, 2 Nb at 2.873, 2 Nb at 3.283, 1 Nb at 3.334, 1 Nb at 3.345", "move_off_the_site_ang": 0.06, "bader_charge_e": -0.77, "segregation_on_the_coarser_mesh_eV": 0.213}}, {"height_ang": -3.6, "segregation_energy_eV": {"r2SCAN": 0.058, "PBEsol": 0.055, "RPBE": 0.051}, "r2SCAN": {"without_the_guest": {"neighbours_ang": "2 Nb at 2.846, 4 Nb at 2.861, 2 Nb at 2.868, 2 Nb at 3.291, 2 Nb at 3.304, 2 Nb at 3.310", "bader_charge_e": 0.02}, "neighbours_ang": "2 Nb at 2.795, 2 Nb at 2.812, 2 Nb at 2.817, 2 Nb at 2.826, 2 Nb at 3.303, 2 Nb at 3.316, 2 Nb at 3.322", "move_off_the_site_ang": 0.0, "bader_charge_e": -0.73, "segregation_on_the_coarser_mesh_eV": 0.062}}, {"height_ang": -5.91, "segregation_energy_eV": {"r2SCAN": -0.003, "PBEsol": -0.003, "RPBE": -0.003}, "r2SCAN": {"without_the_guest": {"neighbours_ang": "2 Nb at 2.846, 6 Nb at 2.862, 2 Nb at 3.291, 4 Nb at 3.305", "bader_charge_e": 0.01}, "neighbours_ang": "2 Nb at 2.798, 4 Nb at 2.813, 2 Nb at 2.817, 2 Nb at 3.303, 4 Nb at 3.320", "move_off_the_site_ang": 0.0, "bader_charge_e": -0.75, "segregation_on_the_coarser_mesh_eV": 0.003}}, {"height_ang": -8.25, "segregation_energy_eV": {"r2SCAN": 0.003}, "r2SCAN": {"without_the_guest": {"neighbours_ang": "8 Nb at 2.862, 6 Nb at 3.305", "bader_charge_e": 0.0}, "neighbours_ang": "5 Nb at 2.809, 3 Nb at 2.814, 4 Nb at 3.317, 2 Nb at 3.322", "move_off_the_site_ang": 0.0, "bader_charge_e": -0.75, "segregation_on_the_coarser_mesh_eV": 0.009}}, {"height_ang": -10.59, "role": "the reference", "stands_at_eV": 0.0, "r2SCAN": {"without_the_guest": {"neighbours_ang": "8 Nb at 2.861, 6 Nb at 3.304", "bader_charge_e": 0.0}, "neighbours_ang": "8 Nb at 2.810, 6 Nb at 3.318", "move_off_the_site_ang": 0.0, "bader_charge_e": -0.75}}], "change_in_the_fault's_energy_for_each_percent_of_those_sites_mJ_per_m2": {"about": "It's an estimate for dilute guests spread at random, with no segregation. One part sums the energies on the 6 atomic planes of Nb nearest the fault, and is uncertain by about 0.6, from the reference alone. The other is from the fault's own stress, as each per cent changes the lattice by −0.051%, taken as alike along all axes.", "r2SCAN": 10.1, "its_parts": {"from_the_sites": 11.0, "from_the_lattice": -1.0}}, "relaxation_volume_at_the_reference_from_the_cell's_pressure_r2SCAN_ang3": -2.8, "clean_fault_r2SCAN": {"energy_mJ_per_m2": 670, "expansion_along_the_normal_ang": 0.15, "volume_for_each_site_ang3": 18.16}, "perfect_crystal_r2SCAN": {"space_group": "Im-3m (229)", "unstrained_cell_to_which_the_indices_refer": {"a_ang": 3.304, "b_ang": 3.304, "c_ang": 3.304, "alpha": 90.0, "beta": 90.0, "gamma": 90.0}, "bulk_modulus_at_fixed_shape_and_sites_GPa": 174}, "structures_r2SCAN": {"about": "The atoms are those nearest the guest, in Å from it, with z along the fault's normal.", "cell_ang": [[7.629, -5.395, 0.0], [1.907, 10.79, 0.0], [-1.431, 0.0, 21.181]], "at_a_height_of_-1.25_ang": ["Mo 0.000 0.000 0.000", "Nb -0.927 2.571 0.052", "Nb 0.917 -2.581 0.056", "Nb 0.947 1.332 -2.274", "Nb -0.955 -1.347 -2.274", "Nb 2.830 0.019 0.041", "Nb -2.837 -0.039 0.038", "Nb -1.394 -0.003 2.510", "Nb 1.392 -0.025 2.515", "Nb 1.911 -1.357 -2.298", "Nb -1.917 1.339 -2.304", "Nb 1.923 2.722 0.069", "Nb -1.930 -2.731 0.069", "Nb 0.463 2.713 2.556", "Nb -0.473 -2.746 2.559", "Nb -2.386 2.726 2.539", "Nb 2.380 -2.733 2.540", "Nb -0.003 -0.009 -4.616", "Nb 0.002 4.033 -2.283", "Nb 3.818 1.343 -2.267", "Nb -0.014 -4.045 -2.278", "Nb -3.826 -1.357 -2.267", "Nb -3.820 2.683 0.057", "Nb -4.266 -0.004 2.548", "Nb 3.327 2.674 2.574", "Nb -3.342 -2.679 2.573", "Nb -0.484 1.346 4.883", "Nb 0.476 -1.364 4.885"], "at_the_reference": ["Mo 0.000 0.000 0.000", "Nb 0.938 1.326 2.291", "Nb -0.938 -1.326 -2.291", "Nb 0.938 1.327 -2.291", "Nb -0.938 -1.327 2.291", "Nb 2.811 -0.002 -0.001", "Nb -2.811 0.002 0.001", "Nb -0.939 2.650 0.001", "Nb 0.939 -2.650 -0.001", "Nb -1.917 1.356 2.342", "Nb -1.918 1.355 -2.342", "Nb 1.918 -1.355 2.342", "Nb 1.917 -1.356 -2.342", "Nb 1.918 2.711 0.001", "Nb -1.918 -2.711 -0.001", "Nb -0.002 4.045 2.327", "Nb -0.001 4.046 -2.327", "Nb 0.001 -4.046 2.327", "Nb 0.002 -4.045 -2.327", "Nb 3.815 1.348 2.327", "Nb 3.815 1.348 -2.327", "Nb -3.815 -1.348 2.327", "Nb -3.815 -1.348 -2.327", "Nb -0.001 0.000 -4.670", "Nb 0.001 0.000 4.670", "Nb 3.815 -2.697 0.000"]}, "run_times": ["r²SCAN relaxation of the perfect crystal, in the DFT code (1 atoms): 10 s on 8 vCPUs (AMD EPYC).", "r²SCAN single points of the perfect crystal, in the DFT code (9 atoms): 92 s on 8 vCPUs (AMD EPYC).", "r²SCAN relaxations and single points along a slip, in the DFT code (9 atoms): 544 s on 16 vCPUs (AMD EPYC).", "a search of a guest's sites and forms on the learned potential PET-MAD (108 atoms): 33 s on 16 vCPUs (AMD EPYC).", "r²SCAN runs of the wide cell without a guest, in the DFT code, 2 runs (108 atoms): 245 to 439 s each on 16 vCPUs (AMD EPYC).", "r²SCAN relaxation and single point of a guest at one site, in the DFT code, 5 runs (108 atoms): 1,880 to 2,399 s each on 16 vCPUs (AMD EPYC, AMD EPYC 9755, Intel Xeon).", "PBEsol search for the perfect crystal's volume, in the DFT code (1 atoms): 4 s on 8 vCPUs (AMD EPYC).", "PBEsol single points on r²SCAN's structures, in the DFT code, 4 runs (108 atoms): 409 to 552 s each on 16 vCPUs (AMD EPYC, AMD EPYC 9755).", "RPBE search for the perfect crystal's volume, in the DFT code (1 atoms): 4 s on 8 vCPUs (AMD EPYC).", "RPBE single points on r²SCAN's structures, in the DFT code, 4 runs (108 atoms): 374 to 1,656 s each on 16 vCPUs (AMD EPYC, Intel Xeon, Intel Xeon 6975P-C)."]}